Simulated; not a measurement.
{"material": "R32 Ga₇Te₁₀(01-12) on Pnma SrZrO₃(001)", "family": "junctions of semiconductors and insulators", "design": {"substrate": "SrZrO3", "film": "Ga7Te10", "fit": 1}, "method": "One abrupt interface between two stoichiometric slabs in vacuum, at 0 K, with the film strained to the substrate. Indices are on the axes of each space group's standard setting. Each crystal was relaxed beforehand in r²SCAN+rVV10 in VASP. The learned potential PET-MAD ranked its faces and endings, and with D3 chose the arrangement, and but for magnetic metals and some other magnets set the film's thinning and inner displacements and each slab's far face, which DFT holds as they are. r²SCAN+rVV10 in our DFT code (PAW, 480 eV, dipole correction) relaxed up to 6 Å on each side of the interface, and the same atoms of each slab alone, for up to three pairs of endings. The values are those of the pair with the highest work of separation less the cost of its two cuts, which is the potential's less what the bare slabs gain in DFT. Band edges are those of the unstrained bulk crystals in HSE06, plus any spin–orbit shift from r²SCAN in VASP, lined up by the atoms' potentials in each slab's middle, and followed to the interface along any field there.", "check_against_measurements": {"summary": "The valence offsets were compared with published measurements on 103 pairs, whatever face was measured, and the conduction offsets on 40, many of them derived from measured gaps. They were 0.91 and 0.93 eV off (root mean square). Half of the valence offsets were within 0.38 eV, but 19 missed by over 1 eV, and the worst by 3.9 eV. Sorted afterwards, those with a face that is said to be made neutral by a partly filled plane, or with a warning of a field, did no better than predicting no change, and those with a gap of over 6 eV were about 1.2 eV off. The work and the dipole are unchecked. About a fifth of the library was added after this comparison: most of its magnets, ordered alloys and semimetals, every crystal of over 24 atoms, and those with Pr, Nd or a noble gas.", "properties": {"valence offset": {"bar": "missed, with a mean error in a change of 0.92 eV, against a bar of 0.35 and 1.76 for predicting no change", "least_change_taken_as_resolved": "0.95 eV"}, "conduction offset": {"bar": "missed, with a mean error in a change of 0.70 eV, against a bar of 0.35 and 1.42 for predicting no change", "least_change_taken_as_resolved": "0.95 eV"}}}, "warnings": ["Only those faces of Ga₇Te₁₀ that have small cells were tried, so it may have one of lower energy.", "Nothing tests how far the two crystals would react in time, or whether this interface could be grown. Other faces, endings or oxygen contents can give very different values."], "caution": "Some of these results are doubtful; see the notes after them.", "substrate": {"formula": "SrZrO3", "space_group": "Pnma", "lattice_lengths_A": [5.826, 8.203, 5.782], "face": "(001)", "cells_in_the_ending": 1, "outer_planes_before_relaxing": "O₂, O at 0.8 Å, Sr₂Zr₂ at 1.2 Å, O at 1.6 Å", "on_the_relaxed_bare_face": "each element's outermost atom lies at a depth of 0.0 Å for O, 0.7 Å for Sr and 0.9 Å for Zr", "hse06_gap_eV": 5.3, "r2scan_rvv10_gap_without_spin_orbit_coupling_eV": 4.28, "spin_orbit_coupling_included": true, "bare_ionisation_energy_eV": 7.03, "bare_electron_affinity_eV": 1.72}, "film": {"formula": "Ga7Te10", "space_group": "R32", "lattice_lengths_A": [14.383, 14.383, 17.891], "face": "(01-12)", "cells_in_the_ending": 1, "outer_planes_before_relaxing": "Te, Ga₂Te at 0.7 Å, GaTe at 1.1 Å, Te₂ at 1.6 Å (the cut goes through a plane of Te₂, and leaves it partly filled, with Te)", "on_the_relaxed_bare_face": "each element's outermost atom lies at a depth of 0.0 Å for Te and 1.3 Å for Ga", "note": "The lattice lengths are the unstrained crystal's, and the bare levels the strained film's.", "hse06_gap_eV": 1.49, "r2scan_rvv10_gap_without_spin_orbit_coupling_eV": 1.15, "spin_orbit_coupling_included": true, "bare_ionisation_energy_eV": 5.41, "bare_electron_affinity_eV": 3.92}, "fit": "1 cell of Ga₇Te₁₀(01-12) on 3 of SrZrO₃(001), with [01-1-1] along [110], in 143.4 Å² and 346 atoms; the film is strained by −0.9% and −1.7% in the plane and +0.9% along its normal", "values": {"valence_offset_eV": 2.88, "conduction_offset_eV": -0.93, "work_of_separation_J_per_m2": 0.72, "shortest_distance_across_A": 1.86, "interface_dipole_eV": 1.26, "alignment": "straddling (type I), with the lower conduction edge in Ga₇Te₁₀ and the higher valence edge in Ga₇Te₁₀"}, "standard_errors": {"valence_offset_eV": 0.08, "conduction_offset_eV": 0.08, "interface_dipole_eV": 0.08}, "definitions": {"valence_offset_eV": "The film's valence edge less the substrate's.", "conduction_offset_eV": "The film's conduction edge less the substrate's.", "work_of_separation_J_per_m2": "The energy to part the interface into two relaxed slabs, with the film still strained.", "shortest_distance_across_A": "The shortest distance between an atom of the substrate and one of the film.", "interface_dipole_eV": "How far joining raises the film's levels against the substrate's, from where a common vacuum level puts them.", "standard_errors": "Rough allowances for tied endings, a field in a slab, charge in r²SCAN's bands or a semimetal's gap on the k-mesh. They aren't statistical, and leave out the method's own error."}, "search": ["the learned potential PET-MAD, with D3's dispersion, relaxed 32 placings of 2 pairs of endings, and has a work of separation of 0.68 J/m² for this one", "SrZrO₃ ends, before relaxing and in one cell of its face, in O₂, O at 0.8 Å, Sr₂Zr₂ at 1.2 Å, O at 1.6 Å", "Ga₇Te₁₀ ends, before relaxing and in one cell of its face, in Te, Ga₂Te at 0.7 Å, GaTe at 1.1 Å, Te₂ at 1.6 Å (the cut goes through a plane of Te₂, and leaves it partly filled, with Te)", "Ga₇Te₁₀ is chiral, and the search may have laid it in either hand"], "other_endings": ["in the same DFT with SrZrO₃ ending in O, O at 0.4 Å, O at 1.2 Å, Sr₂Zr₂ at 1.7 Å (the cut goes through a plane of O₂, and leaves it partly filled, with O), which ranks 0.07 J/m² behind: valence offset +3.15 eV, conduction offset −0.66 eV, dipole +1.24 eV and work of separation 0.79 J/m², with a bare ionisation energy of 7.32 eV for SrZrO₃ and Ga–O nearest across (its joined cell's furthest atom, of Ga, moved 1.64 Å; less sure, for a field in a slab, next to no gap in the joined cell, states deep in a bare slab's gap and a rearranged joined cell)"], "bonding": "shortest distance across 1.86 Å (Ga–O, the film's atom first); contacts within 1.17 times their covalent radii and 0.7 Å of both atoms' shortest: Ga–O 2.1 per nm² at 1.86–1.90 Å, Te–Zr 2.1 per nm² at 3.10–3.54 Å, Te–Sr 3.5 per nm² at 3.27–3.79 Å", "structure": {"cell_A": [[5.826, 8.203, 0.0], [-11.652, 8.203, 0.0], [0.0, 0.0, 64.0]], "symbols": "O O O Sr Zr Zr Sr O O O O O O Sr Zr Zr Sr O O O O O O Sr Zr Zr Sr O O O O O O Sr Zr Zr Sr O O O O O O Sr Zr Zr Sr O O O O O O Sr Zr Zr Sr O O O O O O Sr Zr Zr Sr O O O O O O Sr Zr Zr Sr O O O O O O Sr Zr Zr Sr O O O O O O Sr Zr Zr Sr O O O O O O Sr Zr Zr Sr O O O O O O Sr Zr Zr Sr O O O O O O Sr Zr Zr Sr O O O O O O Sr Zr Zr Sr O O O O O O Sr Zr Zr Sr O O O O O O Sr Zr Zr Sr O O O O O O Sr Zr Zr Sr O O O O O O Sr Zr Zr Sr O O O O O O Sr Zr Zr Sr O O O O O O Sr Zr Zr Sr O O O O O O Sr Zr Zr Sr O O O Te Ga Ga Te Ga Te Te Te Te Ga Te Te Te Ga Te Ga Ga Ga Ga Te Ga Te Te Te Ga Te Te Te Te Ga Te Ga Ga Te Te Ga Ga Te Ga Te Te Te Te Ga Te Te Te Ga Te Ga Ga Ga Ga Te Ga Te Te Te Ga Te Te Te Te Ga Te Ga Ga Te Te Ga Ga Te Ga Te Te Te Te Ga Te Te Te Ga Te Ga Ga Ga Ga Te Ga Te Te Te Ga Te Te Te Te Ga Te Ga Ga Te Te Ga Ga Te Ga Te Te Te Te Ga Te Te Te Ga Te Ga Ga Ga Ga Te Ga Te Te Te Ga Te Te Te Te Ga Te Ga Ga Te", "substrate_atoms": 210, "positions_from_the_learned_potential_A": [[-3.91, 12.25, 7.33], [-3.91, 8.26, 7.33], [-6.04, 14.36, 7.84], [-2.74, 10.26, 8.21], [-5.58, 8.16, 8.28], [-5.58, 12.35, 8.28], [-8.6, 6.16, 8.05], [-0.18, 10.26, 8.28], [-1.7, 12.5, 9.43], [-7.52, 8.01, 9.43], [-4.7, 12.56, 10.03], [-10.53, 7.95, 10.03], [-3.09, 10.25, 10.7], [-6.02, 6.15, 11.13], [-2.88, 8.21, 11.1], [-2.88, 12.3, 11.1], [-5.64, 10.26, 11.16], [-8.62, 6.15, 11.51], [-1.24, 11.99, 12.35], [-1.24, 8.52, 12.35], [-4.15, 11.99, 12.79], [-4.15, 8.52, 12.79], [-5.72, 14.36, 13.6], [-2.74, 10.25, 13.98], [-5.83, 8.2, 14.02], [-5.83, 12.3, 14.02], [-3.09, 14.36, 14.05], [-0.11, 10.25, 14.44], [-1.67, 12.62, 15.24], [-7.5, 7.89, 15.24], [-4.59, 12.62, 15.68], [-10.41, 7.89, 15.68], [-3.02, 10.25, 16.49], [-6.0, 6.15, 16.87], [-2.91, 8.2, 16.91], [-2.91, 12.3, 16.91], [-5.65, 10.25, 16.94], [-8.63, 6.15, 17.33], [-1.24, 11.99, 18.14], [-1.24, 8.52, 18.14], [-4.15, 11.99, 18.57], [-4.15, 8.52, 18.57], [-5.72, 14.36, 19.38], [-2.74, 10.25, 19.76], [-5.83, 8.2, 19.8], [-5.83, 12.3, 19.8], [-3.09, 14.36, 19.83], [-0.11, 10.25, 20.22], [-1.67, 12.62, 21.03], [-7.5, 7.89, 21.03], [-4.53, 12.6, 21.42], [-10.4, 7.91, 21.48], [-2.98, 10.25, 22.34], [-6.01, 6.16, 22.66], [-2.93, 8.19, 22.7], [-2.92, 12.34, 22.71], [-5.59, 10.23, 22.71], [-8.56, 6.16, 23.1], [-1.08, 12.01, 23.79], [-1.08, 8.43, 23.83], [-4.09, 12.17, 24.38], [-4.07, 8.35, 24.38], [-5.93, 14.42, 24.94], [-3.1, 10.37, 25.7], [-6.02, 8.23, 25.52], [-6.06, 12.31, 25.46], [-3.0, 14.33, 25.68], [0.26, 10.21, 25.97], [-1.82, 12.36, 26.49], [-7.63, 8.1, 26.55], [1.92, 4.05, 7.33], [-9.73, 8.26, 7.33], [-0.22, 6.15, 7.84], [-8.57, 10.26, 8.21], [-11.41, 8.16, 8.28], [0.24, 4.15, 8.28], [3.06, 6.16, 8.05], [-6.0, 10.26, 8.28], [-7.52, 12.5, 9.43], [4.13, 8.01, 9.43], [1.12, 4.35, 10.03], [1.12, 7.95, 10.03], [-8.91, 10.25, 10.7], [-6.02, 14.36, 11.13], [-8.7, 8.21, 11.1], [-8.7, 12.3, 11.1], [0.18, 2.05, 11.16], [3.03, 6.15, 11.51], [-7.06, 11.99, 12.35], [-7.06, 8.52, 12.35], [1.67, 3.79, 12.79], [-9.98, 8.52, 12.79], [0.11, 6.15, 13.6], [-8.56, 10.25, 13.98], [0.0, 0.0, 14.02], [-0.0, 4.1, 14.02], [2.74, 6.15, 14.05], [-5.93, 10.25, 14.44], [-7.5, 12.62, 15.24], [4.15, 7.89, 15.24], [1.24, 4.41, 15.68], [1.24, 7.89, 15.68], [-8.85, 10.25, 16.49], [-6.0, 14.36, 16.87], [-8.74, 8.2, 16.91], [-8.74, 12.3, 16.91], [0.18, 2.05, 16.94], [3.02, 6.15, 17.33], [-7.06, 11.99, 18.14], [-7.06, 8.52, 18.14], [1.67, 3.79, 18.57], [-9.98, 8.52, 18.57], [0.11, 6.15, 19.38], [-8.56, 10.25, 19.76], [0.0, 0.0, 19.8], [-0.0, 4.1, 19.8], [2.74, 6.15, 19.83], [-5.93, 10.25, 20.22], [-7.5, 12.62, 21.03], [4.15, 7.89, 21.03], [1.25, 4.41, 21.47], [1.23, 7.9, 21.5], [-8.88, 10.26, 22.29], [-6.02, 14.29, 22.52], [-8.74, 8.2, 22.71], [-8.71, 12.29, 22.73], [0.22, 2.15, 22.64], [3.05, 6.17, 23.11], [-6.87, 12.06, 23.6], [-6.92, 8.42, 23.76], [1.67, 3.91, 24.38], [-9.85, 8.42, 24.46], [0.12, 6.17, 25.41], [-8.85, 10.18, 26.11], [5.76, 8.21, 25.3], [-0.03, 4.03, 25.54], [2.78, 6.17, 25.66], [-5.68, 10.27, 25.71], [-7.8, 12.32, 26.2], [4.26, 8.1, 26.69], [-3.91, 4.05, 7.33], [1.92, 8.26, 7.33], [-6.04, 6.15, 7.84], [-2.74, 2.05, 8.21], [0.24, 8.16, 8.28], [-5.58, 4.15, 8.28], [-2.77, 6.16, 8.05], [-0.18, 2.05, 8.28], [-1.7, 4.29, 9.43], [-1.7, 8.01, 9.43], [-4.7, 4.35, 10.03], [-4.7, 7.95, 10.03], [2.74, 10.25, 10.7], [-0.2, 6.15, 11.13], [2.95, 8.21, 11.1], [-2.88, 4.09, 11.1], [0.18, 10.26, 11.16], [-2.79, 6.15, 11.51], [-1.24, 3.79, 12.35], [4.59, 8.52, 12.35], [-4.15, 3.79, 12.79], [1.67, 8.52, 12.79], [-5.72, 6.15, 13.6], [-2.74, 2.05, 13.98], [-0.0, 8.2, 14.02], [0.0, 12.3, 14.02], [-3.09, 6.15, 14.05], [-0.11, 2.05, 14.44], [-1.67, 4.41, 15.24], [-1.67, 7.89, 15.24], [-4.59, 4.41, 15.68], [-4.59, 7.89, 15.68], [2.81, 10.25, 16.49], [-0.18, 6.15, 16.87], [2.91, 8.2, 16.91], [-2.91, 4.1, 16.91], [0.18, 10.25, 16.94], [-2.81, 6.15, 17.33], [-1.24, 3.79, 18.14], [4.59, 8.52, 18.14], [-4.15, 3.79, 18.57], [1.67, 8.52, 18.57], [-5.72, 6.15, 19.38], [-2.74, 2.05, 19.76], [-0.0, 8.2, 19.8], [0.0, 12.3, 19.8], [-3.09, 6.15, 19.83], [-0.11, 2.05, 20.22], [-1.67, 4.41, 21.03], [-1.67, 7.89, 21.03], [-4.58, 4.4, 21.5], [-4.56, 7.88, 21.45], [2.73, 10.26, 22.29], [-0.16, 6.14, 22.68], [2.88, 8.19, 22.71], [-2.96, 4.09, 22.72], [0.15, 10.24, 22.65], [-2.72, 6.13, 23.08], [-1.2, 3.83, 23.98], [4.62, 8.7, 23.81], [-3.98, 3.89, 24.51], [1.75, 8.37, 24.52], [-5.69, 6.12, 25.23], [2.9, 10.21, 25.82], [-0.17, 8.26, 25.55], [-0.18, 12.26, 25.54], [-3.09, 6.11, 25.49], [0.22, 2.04, 25.92], [-1.51, 4.2, 27.04], [-2.08, 8.19, 26.46], [-7.43, 7.86, 56.67], [-4.56, 5.29, 55.73], [-6.84, 13.77, 55.99], [-3.48, 2.99, 56.08], [-1.03, 3.36, 55.22], [-7.2, 5.24, 55.74], [0.36, 1.36, 55.73], [2.46, 7.35, 55.3], [-3.39, 7.44, 55.39], [-5.63, 8.7, 54.93], [-4.56, 11.07, 54.57], [-8.42, 11.74, 54.37], [-0.73, 9.69, 54.28], [4.56, 8.28, 54.08], [-0.69, 5.28, 53.55], [1.45, 10.77, 53.47], [1.99, 5.63, 53.38], [-6.86, 5.72, 53.1], [-6.33, 12.36, 53.01], [-7.29, 8.26, 52.87], [-2.71, 10.37, 52.75], [-5.33, 14.74, 53.27], [-4.46, 4.94, 52.25], [3.39, 9.67, 52.1], [-0.78, 3.5, 51.52], [1.35, 1.96, 51.49], [-2.53, 12.64, 51.39], [-3.45, 8.43, 51.09], [2.33, 6.25, 50.88], [-6.04, 8.89, 50.63], [-6.28, 11.54, 50.48], [-0.17, 12.17, 50.26], [-8.86, 12.03, 50.24], [-1.65, 5.0, 49.63], [0.3, 9.74, 49.62], [-10.79, 9.35, 49.0], [-2.14, 9.35, 48.98], [-9.44, 7.1, 48.75], [-6.87, 7.77, 48.6], [4.24, 9.0, 48.36], [-5.56, 5.5, 48.15], [-3.4, 11.42, 47.85], [2.12, 3.14, 47.75], [-0.02, 4.7, 47.66], [1.31, 6.94, 47.15], [-2.58, 7.63, 46.99], [-6.48, 13.31, 46.6], [-1.27, 12.25, 46.52], [-6.62, 9.19, 46.34], [-4.47, 14.87, 46.26], [-4.04, 9.63, 45.99], [-1.12, 1.45, 45.93], [-0.4, 8.29, 45.65], [-1.54, 4.03, 45.57], [3.16, 6.18, 45.39], [0.4, 10.71, 45.31], [-10.4, 8.95, 44.93], [-2.6, 13.74, 44.75], [-6.73, 7.52, 44.25], [-4.56, 6.02, 44.16], [3.23, 8.46, 44.06], [2.31, 4.24, 43.76], [-3.56, 10.27, 43.55], [-0.27, 4.71, 43.31], [-0.51, 7.36, 43.16], [5.6, 7.98, 42.93], [-3.09, 7.84, 42.91], [-7.54, 9.02, 42.31], [-5.58, 13.75, 42.29], [-5.02, 5.17, 41.67], [3.62, 5.16, 41.66], [-3.68, 2.91, 41.42], [-1.1, 3.59, 41.28], [-1.65, 13.02, 41.03], [0.2, 1.31, 40.82], [2.37, 7.23, 40.53], [-3.77, 7.16, 40.42], [-5.91, 8.71, 40.33], [-4.58, 10.95, 39.82], [-8.46, 11.65, 39.66], [-0.72, 9.12, 39.27], [4.49, 8.07, 39.19], [-0.85, 5.0, 39.01], [1.3, 10.68, 38.93], [1.73, 5.45, 38.66], [-7.01, 5.47, 38.6], [-6.29, 12.31, 38.32], [-7.43, 8.05, 38.24], [-2.73, 10.19, 38.06], [-5.49, 14.73, 37.99], [-4.64, 4.76, 37.6], [3.16, 9.55, 37.43], [-0.97, 3.34, 36.92], [1.2, 1.83, 36.83], [-2.66, 12.47, 36.73], [-3.57, 8.26, 36.43], [2.21, 6.08, 36.22], [-6.16, 8.72, 35.98], [-6.4, 11.37, 35.83], [-0.29, 12.0, 35.6], [-8.98, 11.86, 35.58], [-1.77, 4.83, 34.98], [0.18, 9.57, 34.96], [-10.91, 9.18, 34.34], [-2.26, 9.18, 34.33], [-9.56, 6.93, 34.09], [-6.99, 7.6, 33.95], [4.12, 8.83, 33.71], [-5.68, 5.32, 33.49], [-3.52, 11.29, 33.25], [1.99, 2.94, 33.06], [-0.19, 4.45, 32.99], [1.27, 6.62, 32.62], [-2.69, 7.46, 32.32], [-6.61, 13.1, 31.78], [-1.36, 12.05, 31.92], [-6.69, 9.01, 31.61], [-4.59, 14.77, 31.5], [-4.1, 9.5, 31.42], [-1.23, 1.28, 31.29], [-0.37, 8.19, 31.31], [-1.88, 3.84, 30.98], [2.88, 5.82, 30.63], [0.29, 10.56, 30.66], [-10.65, 8.81, 30.06], [-2.54, 13.56, 30.1], [-6.35, 6.93, 30.12], [-4.48, 6.06, 28.61], [2.92, 8.31, 29.63], [1.86, 4.21, 28.63], [-3.86, 10.23, 28.97], [-0.75, 4.56, 28.71], [-0.36, 7.19, 28.85], [5.02, 7.53, 28.33], [-2.68, 8.08, 28.25], [-5.21, 13.65, 28.04]], "relaxed_positions_A": [[-3.91, 12.25, 7.33], [-3.91, 8.26, 7.33], [-6.04, 14.36, 7.84], [-2.74, 10.26, 8.21], [-5.58, 8.16, 8.28], [-5.58, 12.35, 8.28], [-8.6, 6.16, 8.05], [-0.18, 10.26, 8.28], [-1.7, 12.5, 9.43], [-7.52, 8.01, 9.43], [-4.7, 12.56, 10.03], [-10.53, 7.95, 10.03], [-3.09, 10.25, 10.7], [-6.02, 6.15, 11.13], [-2.88, 8.21, 11.1], [-2.88, 12.3, 11.1], [-5.64, 10.26, 11.16], [-8.62, 6.15, 11.51], [-1.24, 11.99, 12.35], [-1.24, 8.52, 12.35], [-4.15, 11.99, 12.79], [-4.15, 8.52, 12.79], [-5.72, 14.36, 13.6], [-2.74, 10.25, 13.98], [-5.83, 8.2, 14.02], [-5.83, 12.3, 14.02], [-3.09, 14.36, 14.05], [-0.11, 10.25, 14.44], [-1.67, 12.62, 15.24], [-7.5, 7.89, 15.24], [-4.59, 12.62, 15.68], [-10.41, 7.89, 15.68], [-3.02, 10.25, 16.49], [-6.0, 6.15, 16.87], [-2.91, 8.2, 16.91], [-2.91, 12.3, 16.91], [-5.65, 10.25, 16.94], [-8.63, 6.15, 17.33], [-1.24, 11.99, 18.14], [-1.24, 8.52, 18.14], [-4.15, 11.99, 18.57], [-4.15, 8.52, 18.57], [-5.72, 14.36, 19.38], [-2.74, 10.25, 19.76], [-5.83, 8.2, 19.8], [-5.83, 12.3, 19.8], [-3.09, 14.36, 19.83], [-0.11, 10.25, 20.22], [-1.67, 12.62, 21.03], [-7.5, 7.89, 21.03], [-4.54, 12.6, 21.42], [-10.4, 7.91, 21.47], [-3.01, 10.24, 22.32], [-6.03, 6.17, 22.65], [-2.94, 8.19, 22.7], [-2.92, 12.32, 22.71], [-5.61, 10.22, 22.73], [-8.58, 6.16, 23.09], [-1.11, 11.97, 23.78], [-1.09, 8.44, 23.82], [-4.1, 12.16, 24.37], [-4.08, 8.33, 24.38], [-5.91, 14.42, 25.0], [-3.13, 10.35, 25.71], [-6.04, 8.19, 25.55], [-6.05, 12.3, 25.48], [-3.0, 14.31, 25.67], [0.3, 10.22, 25.97], [-1.85, 12.33, 26.47], [-7.71, 8.11, 26.48], [1.92, 4.05, 7.33], [-9.73, 8.26, 7.33], [-0.22, 6.15, 7.84], [-8.57, 10.26, 8.21], [-11.41, 8.16, 8.28], [0.24, 4.15, 8.28], [3.06, 6.16, 8.05], [-6.0, 10.26, 8.28], [-7.52, 12.5, 9.43], [4.13, 8.01, 9.43], [1.12, 4.35, 10.03], [1.12, 7.95, 10.03], [-8.91, 10.25, 10.7], [-6.02, 14.36, 11.13], [-8.7, 8.21, 11.1], [-8.7, 12.3, 11.1], [0.18, 2.05, 11.16], [3.03, 6.15, 11.51], [-7.06, 11.99, 12.35], [-7.06, 8.52, 12.35], [1.67, 3.79, 12.79], [-9.98, 8.52, 12.79], [0.11, 6.15, 13.6], [-8.56, 10.25, 13.98], [0.0, 0.0, 14.02], [0.0, 4.1, 14.02], [2.74, 6.15, 14.05], [-5.93, 10.25, 14.44], [-7.5, 12.62, 15.24], [4.15, 7.89, 15.24], [1.24, 4.41, 15.68], [1.24, 7.89, 15.68], [-8.85, 10.25, 16.49], [-6.0, 14.36, 16.87], [-8.74, 8.2, 16.91], [-8.74, 12.3, 16.91], [0.18, 2.05, 16.94], [3.02, 6.15, 17.33], [-7.06, 11.99, 18.14], [-7.06, 8.52, 18.14], [1.67, 3.79, 18.57], [-9.98, 8.52, 18.57], [0.11, 6.15, 19.38], [-8.56, 10.25, 19.76], [0.0, 0.0, 19.8], [0.0, 4.1, 19.8], [2.74, 6.15, 19.83], [-5.93, 10.25, 20.22], [-7.5, 12.62, 21.03], [4.15, 7.89, 21.03], [1.25, 4.41, 21.47], [1.23, 7.91, 21.5], [-8.87, 10.26, 22.29], [-6.01, 14.3, 22.55], [-8.72, 8.2, 22.71], [-8.71, 12.3, 22.72], [0.23, 2.13, 22.65], [3.06, 6.17, 23.11], [-6.88, 12.07, 23.63], [-6.92, 8.42, 23.75], [1.69, 3.93, 24.4], [-9.88, 8.44, 24.44], [0.11, 6.18, 25.43], [-8.83, 10.2, 26.07], [5.76, 8.22, 25.33], [-0.03, 4.04, 25.55], [2.8, 6.17, 25.65], [-5.69, 10.25, 25.73], [-7.79, 12.34, 26.25], [4.23, 8.14, 26.72], [-3.91, 4.05, 7.33], [1.92, 8.26, 7.33], [-6.04, 6.15, 7.84], [-2.74, 2.05, 8.21], [0.24, 8.16, 8.28], [-5.58, 4.15, 8.28], [-2.77, 6.16, 8.05], [-0.18, 2.05, 8.28], [-1.7, 4.29, 9.43], [-1.7, 8.01, 9.43], [-4.7, 4.35, 10.03], [-4.7, 7.95, 10.03], [2.74, 10.25, 10.7], [-0.2, 6.15, 11.13], [2.95, 8.21, 11.1], [-2.88, 4.09, 11.1], [0.18, 10.26, 11.16], [-2.79, 6.15, 11.51], [-1.24, 3.79, 12.35], [4.59, 8.52, 12.35], [-4.15, 3.79, 12.79], [1.67, 8.52, 12.79], [-5.72, 6.15, 13.6], [-2.74, 2.05, 13.98], [0.0, 8.2, 14.02], [0.0, 12.3, 14.02], [-3.09, 6.15, 14.05], [-0.11, 2.05, 14.44], [-1.67, 4.41, 15.24], [-1.67, 7.89, 15.24], [-4.59, 4.41, 15.68], [-4.59, 7.89, 15.68], [2.81, 10.25, 16.49], [-0.18, 6.15, 16.87], [2.91, 8.2, 16.91], [-2.91, 4.1, 16.91], [0.18, 10.25, 16.94], [-2.81, 6.15, 17.33], [-1.24, 3.79, 18.14], [4.59, 8.52, 18.14], [-4.15, 3.79, 18.57], [1.67, 8.52, 18.57], [-5.72, 6.15, 19.38], [-2.74, 2.05, 19.76], [0.0, 8.2, 19.8], [0.0, 12.3, 19.8], [-3.09, 6.15, 19.83], [-0.11, 2.05, 20.22], [-1.67, 4.41, 21.03], [-1.67, 7.89, 21.03], [-4.58, 4.4, 21.49], [-4.56, 7.88, 21.44], [2.75, 10.26, 22.29], [-0.15, 6.14, 22.68], [2.88, 8.19, 22.71], [-2.95, 4.09, 22.71], [0.17, 10.24, 22.65], [-2.7, 6.13, 23.07], [-1.19, 3.82, 23.98], [4.63, 8.68, 23.82], [-3.99, 3.91, 24.5], [1.76, 8.37, 24.51], [-5.79, 6.1, 25.15], [2.89, 10.24, 25.82], [-0.17, 8.28, 25.54], [-0.2, 12.26, 25.53], [-3.05, 6.11, 25.48], [0.25, 2.05, 25.94], [-1.48, 4.19, 27.06], [-2.05, 8.22, 26.47], [-7.52, 7.87, 56.72], [-4.65, 5.3, 55.79], [-6.92, 13.78, 56.04], [-3.57, 3.0, 56.13], [-1.12, 3.38, 55.27], [-7.29, 5.25, 55.8], [0.27, 1.37, 55.78], [2.38, 7.36, 55.35], [-3.48, 7.46, 55.45], [-5.72, 8.71, 54.98], [-4.65, 11.08, 54.62], [-8.51, 11.75, 54.43], [-0.82, 9.71, 54.33], [4.47, 8.3, 54.13], [-0.78, 5.29, 53.6], [1.36, 10.79, 53.52], [1.9, 5.64, 53.43], [-6.95, 5.73, 53.15], [-6.42, 12.37, 53.06], [-7.38, 8.28, 52.93], [-2.8, 10.39, 52.8], [-5.42, 14.75, 53.32], [-4.55, 4.96, 52.31], [3.3, 9.68, 52.15], [-0.87, 3.51, 51.57], [1.26, 1.97, 51.54], [-2.62, 12.66, 51.44], [-3.54, 8.44, 51.14], [2.24, 6.26, 50.93], [-6.12, 8.91, 50.69], [-6.37, 11.56, 50.54], [-0.26, 12.18, 50.31], [-8.95, 12.04, 50.29], [-1.74, 5.01, 49.69], [0.21, 9.75, 49.67], [-10.88, 9.37, 49.05], [-2.23, 9.37, 49.04], [-9.53, 7.11, 48.8], [-6.96, 7.79, 48.66], [4.15, 9.01, 48.41], [-5.65, 5.51, 48.2], [-3.49, 11.43, 47.91], [2.03, 3.15, 47.8], [-0.11, 4.71, 47.71], [1.22, 6.95, 47.2], [-2.67, 7.64, 47.04], [-6.57, 13.32, 46.65], [-1.36, 12.27, 46.57], [-6.71, 9.2, 46.39], [-4.56, 14.88, 46.31], [-4.13, 9.65, 46.04], [-1.21, 1.47, 45.98], [-0.49, 8.31, 45.7], [-1.63, 4.05, 45.62], [3.07, 6.19, 45.44], [0.31, 10.72, 45.37], [-10.49, 8.96, 44.98], [-2.69, 13.75, 44.81], [-6.82, 7.54, 44.31], [-4.65, 6.03, 44.21], [3.14, 8.47, 44.11], [2.22, 4.26, 43.81], [-3.64, 10.28, 43.6], [-0.36, 4.72, 43.36], [-0.6, 7.37, 43.21], [5.51, 7.99, 42.98], [-3.18, 7.85, 42.96], [-7.63, 9.03, 42.36], [-5.67, 13.77, 42.34], [-5.11, 5.18, 41.72], [3.53, 5.18, 41.71], [-3.77, 2.92, 41.47], [-1.19, 3.6, 41.33], [-1.74, 13.03, 41.09], [0.11, 1.32, 40.87], [2.28, 7.25, 40.58], [-3.86, 7.17, 40.47], [-6.0, 8.73, 40.38], [-4.66, 10.97, 39.87], [-8.55, 11.66, 39.71], [-0.81, 9.14, 39.33], [4.4, 8.08, 39.24], [-0.94, 5.01, 39.06], [1.21, 10.7, 38.98], [1.64, 5.46, 38.71], [-7.1, 5.48, 38.65], [-6.38, 12.32, 38.37], [-7.52, 8.06, 38.29], [-2.82, 10.21, 38.11], [-5.58, 14.74, 38.04], [-4.73, 4.77, 37.65], [3.07, 9.56, 37.48], [-1.06, 3.35, 36.98], [1.11, 1.84, 36.88], [-2.74, 12.49, 36.78], [-3.66, 8.27, 36.49], [2.12, 6.09, 36.28], [-6.25, 8.74, 36.03], [-6.49, 11.39, 35.88], [-0.38, 12.01, 35.65], [-9.07, 11.87, 35.63], [-1.86, 4.84, 35.03], [0.09, 9.58, 35.01], [-11.0, 9.2, 34.4], [-2.35, 9.19, 34.38], [-9.65, 6.94, 34.15], [-7.08, 7.62, 34.0], [4.03, 8.84, 33.76], [-5.77, 5.34, 33.54], [-3.61, 11.29, 33.34], [1.91, 2.95, 33.13], [-0.28, 4.47, 33.02], [1.18, 6.63, 32.66], [-2.81, 7.49, 32.37], [-6.68, 13.16, 31.85], [-1.51, 12.07, 31.96], [-6.8, 9.02, 31.7], [-4.61, 14.77, 31.52], [-4.26, 9.55, 31.45], [-1.33, 1.31, 31.34], [-0.49, 8.19, 31.35], [-1.96, 3.87, 30.98], [2.81, 5.83, 30.67], [0.26, 10.58, 30.83], [-10.72, 8.86, 30.15], [-2.51, 13.7, 30.18], [-5.93, 6.61, 30.74], [-4.81, 6.45, 28.21], [2.86, 8.3, 29.66], [1.86, 4.19, 28.74], [-3.62, 10.35, 29.09], [-0.75, 4.58, 28.73], [-0.45, 7.2, 28.9], [4.99, 7.6, 28.35], [-2.77, 8.08, 28.22], [-5.24, 13.72, 28.11]], "largest_force_eV_per_A": 0.017}, "notes_on_the_results": {"warnings": ["The slab of Ga₇Te₁₀ carries a field, by which its levels are put 0.53 eV higher at the interface than in its middle. The values are less sure for that.", "Alone, the slab of Ga₇Te₁₀ has states deep in its gap, as a face that isn't fully reconstructed does. Its bare levels, the dipole and the work may therefore be far from a real surface's, and so may the line-up where the crystals hardly bond.", "The joined cell has next to no gap in r²SCAN, so the offsets depend on how the states there are filled.", "The joined cell has rearranged, moving an atom of Ga in Ga₇Te₁₀ by 1.7 Å, and another search could end elsewhere."]}, "run_times": ["structure search with the learned potential PET-MAD and D3 (346 atoms): 1,027 s on 16 vCPUs (AMD EPYC).", "r²SCAN+rVV10 potentials and edges of a bulk crystal in our DFT code, 2 runs (20 to 34 atoms): 7 to 32 s each on 16 vCPUs (AMD EPYC, Intel Xeon).", "HSE06 band edges of a bulk crystal in our DFT code, 2 runs (20 to 34 atoms): 8 to 57 s each on 60 vCPUs (AMD EPYC).", "r²SCAN+rVV10 relaxation of a slab in our DFT code, 3 runs (346 atoms): 2,763 to 4,265 s each on 60 vCPUs (Intel Xeon).", "r²SCAN+rVV10 single point of a slab in our DFT code, 2 runs (346 atoms): 558 to 559 s each on 60 vCPUs (Intel Xeon).", "r²SCAN+rVV10 relaxation of a slab in our DFT code, 3 runs (136 to 210 atoms): 641 to 995 s each on 16 vCPUs (Intel Xeon).", "r²SCAN+rVV10 single point of a slab in our DFT code, 3 runs (136 to 210 atoms): 192 to 353 s each on 16 vCPUs (Intel Xeon)."]}